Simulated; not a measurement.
{"property": "nucleation of a metal on a surface: a small cluster, flat against heaped", "metal": "Bi", "atoms": 2, "substrate": "monolayer MoSe₂", "series": ["Bi clusters on monolayer MoSe₂, by the number of atoms", "Clusters of 2 atoms on monolayer MoSe₂, by the metal", "Clusters of 2 Bi atoms, by the substrate"], "slab": "It's one free-standing layer. Its cell has 48 atoms.", "method": "Plane-wave PAW DFT, with a dipole correction, a 2×2 k-mesh and 0.03 eV of Gaussian smearing, from which the energies are extrapolated to none. r²SCAN+rVV10 (cutoff 450 eV) chose the structures. PBEsol (420 eV) and rev-vdW-DF2 (420 eV) relaxed those again wherever they give a value, with no wider search. Each of these has its own lattice constant. HSE06+D3(BJ) (420 eV) gives single points on r²SCAN+rVV10's structures. In the DFT code each final energy had a search for lower electronic states with collinear spins, which doesn't try every magnetic order. There is no spin–orbit, zero-point or thermal term, and no vibrations were calculated. The free atom is in each method's lowest state, which needn't be the real atom's.", "search": "The learned potentials PET-MAD-S v1.6.0 and PET-OMat-S v1.0.0 (with D3) and a third one relaxed 350 random, grown and altered starts, and any that split or came within 4.3 Å of its periodic image was dropped. r²SCAN+rVV10 at 450 eV on a 1×1 k-mesh shifted off Γ began to relax 11 of their low structures, and went on with 6, of which 4 had the full settings. A potential also chose some of the relaxations' steps, but every structure here ends on DFT's own forces (at most 0.06 eV/Å, or 0.08 in the other relaxed methods).", "definitions": "A cluster is heaped if an atom sits on top of others, or stands over 1.2 Å above one and clearly further from the slab, so an upright one counts. Any other is called flat, and can be tilted, puckered or even three-dimensional. Either may be a saddle. One under which a bond of the slab has parted counts apart, as reacted. Reactions, alloying and defects weren't searched for. But for their difference, the energies are of the lower of flat and heaped, and a positive binding is a gain.", "known_errors": "This method missed our own marks against measurements. In r²SCAN+rVV10, dimers' binding on metals had a median error of 47% (0.09 eV; always guessing the measured median gives 34%), too strong in 6 of 14, with the right sign in 10 of 11 changes over 0.1 eV. Lone atoms' binding, nearly all on metals, had a median error of 26% (0.53 eV; always guessing the measured median gives 15%), too strong in 21 of 26, with the right sign in 48 of 62 changes over 0.1 eV. Whether the flat cluster of six is the lower gave the observed wetting in 50 of 59 pairs, and wrongly said 'wets' in 9 and 'does not wet' in 0, while guessing that metals alone are wetted gets 50. No nitride, silica or passivated face was among these. A search of twice the effort from another seed, on 25 random pairs of this sort, ended over 0.1 eV lower for 8 of 129 structures and as much higher for 1 (by at most 1.2 eV, or 11% of that one's binding against free atoms). It found 6 forms that the first hadn't, and missed 3. With a denser mesh (and a metal one layer thicker) or a wider sheet, the binding per atom of 12 clusters of four against free atoms moved by at most 0.09 eV (2%). Heaped less flat moved by at most 0.11 eV (10% of its mean size), but for one case whose new search missed the lowest heap, by 2.0 eV.", "energies_eV": {"binding per atom, against lone adatoms": {"r²SCAN+rVV10": 1.01, "PBEsol": 1.31, "rev-vdW-DF2": 1.28, "HSE06+D3(BJ)": 1.02}, "binding of the last atom, against a lone adatom": {"r²SCAN+rVV10": 2.01, "PBEsol": 2.63, "rev-vdW-DF2": 2.57, "HSE06+D3(BJ)": 2.04}, "binding per atom, against free atoms": {"r²SCAN+rVV10": 1.34, "PBEsol": 1.67, "rev-vdW-DF2": 1.69, "HSE06+D3(BJ)": 1.61}}, "agreement_on_the_sign": {"binding per atom, against lone adatoms": "all 4 methods agree"}, "forms_not_found": {"heaped": "Of the heaped structures that r²SCAN+rVV10 followed, 2 became flat."}, "structures_in_r²SCAN+rVV10": {"surface_cell_ang": [[13.22, 0.0], [6.61, 11.44]], "flat": {"shape": "a line", "raised_atoms": 0, "distances_between_neighbours_ang": [2.68], "each_atom's_nearest_in_the_slab_ang": ["Se 3.56", "Se 3.69"], "heights_over_the_clean_slab's_highest_atom_but_H_ang": [3.52, 3.31], "largest_move_of_a_slab_atom_but_H_ang": 0.01, "bader_charge_e": 0.11, "atoms'_Hirshfeld_moments_muB": [0.8, -0.7], "moment_of_the_cell_muB": 0.0, "highest_filled_and_lowest_empty_level_on_the_mesh_from_the_vacuum_eV": [-5.27, -3.81], "binding_within_the_cluster_lifted_off_and_frozen_eV": 2.24, "binding_of_that_frozen_cluster_to_the_slab_eV": 0.43, "distance_to_its_periodic_image_ang": 10.9, "atoms_from_its_middle_ang": ["Bi 0.07 -1.33 0.10", "Bi -0.07 1.33 -0.10"], "nearest_slab_atoms_ang": ["Se -0.12 -1.84 -3.41", "Se 1.55 1.04 -3.41", "Se -1.78 1.03 -3.40"]}}, "states_in_HSE06+D3(BJ)": {"flat": {"moment_of_the_cell_muB": 0.0, "highest_filled_and_lowest_empty_level_on_the_mesh_from_the_vacuum_eV": [-5.37, -3.62]}, "clean slab": {"band_edges_from_the_vacuum_on_a_3x3_mesh_through_Gamma_eV": [-5.72, -3.81]}}, "lone_adatom": {"binding_against_the_free_atom_eV": {"r²SCAN+rVV10": 0.33, "PBEsol": 0.35, "rev-vdW-DF2": 0.41, "HSE06+D3(BJ)": 0.59}, "in_r²SCAN+rVV10": {"each_atom's_nearest_in_the_slab_ang": ["Se 3.54"], "heights_over_the_clean_slab's_highest_atom_but_H_ang": [2.98], "largest_move_of_a_slab_atom_but_H_ang": 0.01, "bader_charge_e": 0.12, "atoms'_Hirshfeld_moments_muB": [2.5], "moment_of_the_cell_muB": 3.0, "highest_filled_and_lowest_empty_level_on_the_mesh_from_the_vacuum_eV": [-5.11, -3.81]}}, "free_atom's_unpaired_electrons": {"r²SCAN+rVV10": 3.0, "PBEsol": 3.0, "rev-vdW-DF2": 3.0, "HSE06+D3(BJ)": 3.0}, "clean_slab_in_r²SCAN+rVV10": {"band_edges_from_the_vacuum_on_a_3x3_mesh_through_Gamma_eV": [-5.58, -4.01]}, "run_times": ["relaxations with a learned potential, and not DFT, 6 runs (49 to 50 atoms): 1 to 6 s each on one shared H100.", "search for a cluster's structures on the learned potential PET-MAD-S v1.6.0, 2 runs (49 to 50 atoms): 39 to 103 s each on 8 vCPUs (Intel Xeon).", "search for a cluster's structures on the learned potential PET-OMat-S v1.0.0, 2 runs (49 to 50 atoms): 34 to 91 s each on 8 vCPUs (Intel Xeon).", "r²SCAN+rVV10 points of a first look at a cluster, in the DFT code, 7 runs (49 to 50 atoms): 9 to 16 s each on one H100.", "r²SCAN+rVV10 points of a first look at a cluster (first steps chosen on PET-MAD-S v1.6.0, corrected to them), in the DFT code, 6 runs (49 to 50 atoms): 19 to 27 s each on one H100.", "r²SCAN+rVV10 points of a first look at a cluster (first steps chosen on PET-OMat-S v1.0.0, corrected to them), in the DFT code, 5 runs (49 to 50 atoms): 18 to 23 s each on one H100.", "r²SCAN+rVV10 points that relax a cluster (first steps chosen on PET-MAD-S v1.6.0, corrected to them), in the DFT code, 4 runs (49 to 50 atoms): 15 to 39 s each on one H100.", "r²SCAN+rVV10 points that relax a cluster, in the DFT code (50 atoms): 13 s on one H100.", "r²SCAN+rVV10 points that relax a cluster, with the search for lower states (first steps chosen on PET-OMat-S v1.0.0, corrected to them), in the DFT code, 2 runs (49 to 50 atoms): 28 to 30 s each on one H100.", "r²SCAN+rVV10 points that relax a cluster, with the search for lower states (first steps chosen on PET-MAD-S v1.6.0, corrected to them), in the DFT code, 3 runs (50 atoms): 41 to 71 s each on one H100.", "PBEsol points that relax a cluster, with the search for lower states (first steps chosen on PET-MAD-S v1.6.0, corrected to them), in the DFT code (50 atoms): 27 s on one H100.", "rev-vdW-DF2 points that relax a cluster, with the search for lower states (first steps chosen on PET-MAD-S v1.6.0, corrected to them), in the DFT code (50 atoms): 23 s on one H100.", "HSE06+D3(BJ) single point of a cluster on its slab, with the search for lower states, in the DFT code, 2 runs (49 to 50 atoms): 45 to 48 s each on one H100.", "r²SCAN+rVV10 single points of a cluster lifted off its slab, with the search for lower states, in the DFT code (2 atoms): 11 s on one H100.", "r²SCAN+rVV10 scan of a sheet's lattice constant in the DFT code (3 atoms): 17 s on 8 vCPUs (AMD EPYC).", "r²SCAN+rVV10 relaxation of a clean slab (48 atoms): 261 s on 16 vCPUs (AMD EPYC).", "test of whether clusters break a slab's bonds, on the learned potential PET-MAD-S v1.6.0 (52 atoms): 84 s on 4 vCPUs (Intel Xeon).", "test of whether clusters break a slab's bonds, on the learned potential PET-OMat-S v1.0.0 (52 atoms): 93 s on 4 vCPUs (AMD EPYC).", "drawing of a cluster's random starts, 14 runs (49 to 54 atoms): 3 to 4 s each on 4 vCPUs (AMD EPYC, Intel Xeon).", "r²SCAN+rVV10 points that relax a cluster, with the search for lower states, in the DFT code (49 atoms): 26 s on one H100.", "PBEsol scan of a sheet's lattice constant in the DFT code (3 atoms): 14 s on 8 vCPUs (AMD EPYC).", "PBEsol relaxation of a clean slab, 2 runs (48 atoms): 10 to 59 s each on 16 vCPUs (AMD EPYC).", "PBEsol points that relax a cluster, with the search for lower states (first steps chosen on PET-OMat-S v1.0.0, corrected to them), in the DFT code (49 atoms): 26 s on one H100.", "rev-vdW-DF2 scan of a sheet's lattice constant in the DFT code (3 atoms): 22 s on 8 vCPUs (AMD EPYC).", "rev-vdW-DF2 relaxation of a clean slab, 2 runs (48 atoms): 15 to 73 s each on 16 vCPUs (AMD EPYC).", "rev-vdW-DF2 points that relax a cluster, with the search for lower states (first steps chosen on PET-OMat-S v1.0.0, corrected to them), in the DFT code (49 atoms): 23 s on one H100.", "r²SCAN+rVV10 single point of a clean slab, with the search for lower states, in the DFT code (48 atoms): 196 s on 16 vCPUs (AMD EPYC).", "r²SCAN+rVV10 states of a free atom in the DFT code (1 atoms): 44 s on 8 vCPUs (AMD EPYC).", "r²SCAN+rVV10 single point of a clean slab, for its band edges, in the DFT code (48 atoms): 8 s on one H100.", "PBEsol single point of a clean slab, with the search for lower states, in the DFT code (48 atoms): 48 s on 16 vCPUs (AMD EPYC).", "PBEsol states of a free atom in the DFT code (1 atoms): 13 s on 8 vCPUs (AMD EPYC).", "rev-vdW-DF2 single point of a clean slab, with the search for lower states, in the DFT code (48 atoms): 58 s on 16 vCPUs (AMD EPYC).", "rev-vdW-DF2 states of a free atom in the DFT code (1 atoms): 22 s on 8 vCPUs (AMD EPYC).", "HSE06+D3(BJ) single point of a clean slab, with the search for lower states, in the DFT code (48 atoms): 37 s on one H200.", "HSE06+D3(BJ) states of a free atom in the DFT code (1 atoms): 27 s on 8 vCPUs (AMD EPYC).", "HSE06+D3(BJ) single point of a clean slab, for its band edges, in the DFT code (48 atoms): 8 s on one H200."]}